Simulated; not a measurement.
{"material": "P-3m1 CaMg₂N₂(0001) on P-6m2 InSe(0001)", "family": "junctions of semiconductors and insulators", "design": {"substrate": "InSe P-6m2", "film": "CaMg2N2", "fit": 1}, "method": "One abrupt interface between two stoichiometric slabs in vacuum, at 0 K, with the film strained to the substrate. Indices are on the axes of each space group's standard setting. Each crystal was relaxed beforehand in r²SCAN+rVV10 in VASP. The learned potential PET-MAD ranked its faces and endings, and with D3 chose the arrangement, and but for magnetic metals and some other magnets set the film's thinning and inner displacements and each slab's far face, which DFT holds as they are. r²SCAN+rVV10 in our DFT code (PAW, 480 eV, dipole correction) relaxed up to 6 Å on each side of the interface, and the same atoms of each slab alone, for up to three pairs of endings. The values are those of the pair with the highest work of separation less the cost of its two cuts, which is the potential's less what the bare slabs gain in DFT. Band edges are those of the unstrained bulk crystals in HSE06, plus any spin–orbit shift from r²SCAN in VASP, lined up by the atoms' potentials in each slab's middle, and followed to the interface along any field there.", "check_against_measurements": {"summary": "The valence offsets were compared with published measurements on 103 pairs, whatever face was measured, and the conduction offsets on 40, many of them derived from measured gaps. They were 0.91 and 0.93 eV off (root mean square). Half of the valence offsets were within 0.38 eV, but 19 missed by over 1 eV, and the worst by 3.9 eV. Sorted afterwards, those with a face that is said to be made neutral by a partly filled plane, or with a warning of a field, did no better than predicting no change, and those with a gap of over 6 eV were about 1.2 eV off. The work and the dipole are unchecked. About a fifth of the library was added after this comparison: most of its magnets, ordered alloys and semimetals, every crystal of over 24 atoms, and those with Pr, Nd or a noble gas.", "properties": {"valence offset": {"bar": "missed, with a mean error in a change of 0.92 eV, against a bar of 0.35 and 1.76 for predicting no change", "least_change_taken_as_resolved": "0.95 eV"}, "conduction offset": {"bar": "missed, with a mean error in a change of 0.70 eV, against a bar of 0.35 and 1.42 for predicting no change", "least_change_taken_as_resolved": "0.95 eV"}}}, "warnings": ["Nothing tests how far the two crystals would react in time, or whether this interface could be grown. Other faces, endings or oxygen contents can give very different values."], "caution": "Some of these results are doubtful; see the notes after them.", "substrate": {"formula": "InSe", "space_group": "P-6m2", "lattice_lengths_A": [4.026, 4.026, 16.891], "face": "(0001)", "cells_in_the_ending": 1, "outer_planes_before_relaxing": "Se, In at 1.3 Å", "on_the_relaxed_bare_face": "each element's outermost atom lies at a depth of 0.0 Å for Se and 1.3 Å for In", "hse06_gap_eV": 1.1, "r2scan_rvv10_gap_without_spin_orbit_coupling_eV": 0.79, "spin_orbit_coupling_included": true, "bare_ionisation_energy_eV": 5.66, "bare_electron_affinity_eV": 4.56}, "film": {"formula": "CaMg2N2", "space_group": "P-3m1", "lattice_lengths_A": [3.523, 3.523, 6.041], "face": "(0001)", "cells_in_the_ending": 1, "outer_planes_before_relaxing": "Mg, N at 0.6 Å, Ca at 2.2 Å", "on_the_relaxed_bare_face": "each element's outermost atom lies at a depth of 0.0 Å for Mg, 0.6 Å for N and 2.2 Å for Ca", "note": "The lattice lengths are the unstrained crystal's, and the bare levels the strained film's.", "hse06_gap_eV": 3.31, "r2scan_rvv10_gap_without_spin_orbit_coupling_eV": 2.78, "spin_orbit_coupling_included": false, "bare_ionisation_energy_eV": 3.67, "bare_electron_affinity_eV": 0.36}, "fit": "4 cells of CaMg₂N₂(0001) on 3 of InSe(0001), with [2-1-10] along [1-100], in 42.1 Å² and 108 atoms; the film is strained by −1.0% and −1.0% in the plane and +0.8% along its normal", "values": {"valence_offset_eV": 0.9, "conduction_offset_eV": 3.1, "work_of_separation_J_per_m2": 0.41, "shortest_distance_across_A": 2.98, "interface_dipole_eV": -1.09, "alignment": "staggered (type II), with the lower conduction edge in InSe and the higher valence edge in CaMg₂N₂"}, "standard_errors": {"valence_offset_eV": 0.2, "conduction_offset_eV": 0.2, "interface_dipole_eV": 0.2}, "definitions": {"valence_offset_eV": "The film's valence edge less the substrate's.", "conduction_offset_eV": "The film's conduction edge less the substrate's.", "work_of_separation_J_per_m2": "The energy to part the interface into two relaxed slabs, with the film still strained.", "shortest_distance_across_A": "The shortest distance between an atom of the substrate and one of the film.", "interface_dipole_eV": "How far joining raises the film's levels against the substrate's, from where a common vacuum level puts them.", "standard_errors": "Rough allowances for tied endings, a field in a slab, charge in r²SCAN's bands or a semimetal's gap on the k-mesh. They aren't statistical, and leave out the method's own error."}, "search": ["the learned potential PET-MAD, with D3's dispersion, relaxed 32 placings, and has a work of separation of 0.72 J/m² for this one", "InSe ends, before relaxing and in one cell of its face, in Se, In at 1.3 Å", "CaMg₂N₂ ends, before relaxing and in one cell of its face, in Mg, N at 0.6 Å, Ca at 2.2 Å"], "other_endings": [], "bonding": "shortest distance across 2.98 Å (Mg–Se, the film's atom first); contacts within 1.17 times their covalent radii and 0.7 Å of both atoms' shortest: Mg–Se 7.1 per nm² at 2.98–3.02 Å", "structure": {"cell_A": [[0.0, 6.973, 0.0], [-6.039, -3.487, 0.0], [0.0, 0.0, 64.0]], "symbols": "Se In In Se Se In In Se Se In In Se Se In In Se Se In In Se Se In In Se Se In In Se Se In In Se Se In In Se Se In In Se Se In In Se Se In In Se Mg N Ca N Mg Mg N Ca N Mg Mg N Ca N Mg Mg N Ca N Mg Mg N Ca N Mg Mg N Ca N Mg Mg N Ca N Mg Mg N Ca N Mg Mg N Ca N Mg Mg N Ca N Mg Mg N Ca N Mg Mg N Ca N Mg", "substrate_atoms": 48, "positions_from_the_learned_potential_A": [[-4.02, 0.01, 6.98], [-4.02, 2.33, 8.25], [-4.03, 2.32, 11.04], [-4.03, -0.0, 12.31], [-2.01, 1.16, 15.43], [-4.03, -0.0, 16.7], [-4.03, -0.0, 19.49], [-2.01, 1.16, 20.75], [-4.03, -0.0, 23.88], [-4.03, 2.32, 25.14], [-4.03, 2.32, 27.93], [-4.03, -0.0, 29.2], [-2.01, 1.16, 32.32], [-4.03, -0.0, 33.57], [-4.03, -0.03, 36.38], [-2.01, 1.13, 37.71], [-6.03, -3.48, 6.98], [-6.03, -1.16, 8.25], [0.0, 2.32, 11.04], [0.0, 0.0, 12.31], [-4.03, -2.32, 15.43], [0.0, 0.0, 16.7], [0.0, 0.0, 19.49], [-4.03, -2.32, 20.75], [0.0, 0.0, 23.88], [0.0, 2.32, 25.14], [0.0, 2.32, 27.93], [0.0, 0.0, 29.2], [-4.03, -2.32, 32.32], [-0.0, 0.0, 33.57], [-6.01, 3.46, 36.38], [-4.01, 4.61, 37.73], [-2.01, 3.49, 6.98], [-2.01, -1.16, 8.25], [-2.01, 5.81, 11.04], [-2.01, 3.49, 12.31], [0.0, 4.65, 15.43], [-2.01, 3.49, 16.7], [-2.01, 3.49, 19.49], [0.0, 4.65, 20.75], [-2.01, 3.49, 23.88], [-2.01, 5.81, 25.14], [-2.01, 5.81, 27.93], [-2.01, 3.49, 29.2], [0.0, 4.65, 32.32], [-2.01, 3.49, 33.57], [-2.0, 3.44, 36.38], [-6.03, 1.13, 37.73], [-1.02, 3.97, 57.02], [-2.03, 5.71, 56.42], [-3.03, 3.97, 54.81], [-1.02, 3.97, 53.18], [-2.03, 5.71, 52.63], [-1.02, 3.97, 50.92], [-2.03, 5.71, 50.36], [-3.04, 3.97, 48.73], [-1.02, 3.97, 47.1], [-2.03, 5.71, 46.54], [-1.02, 3.97, 44.82], [-2.03, 5.71, 44.31], [-3.03, 3.96, 42.63], [-1.04, 3.95, 41.1], [-2.03, 5.71, 40.43], [-1.02, 0.48, 57.02], [-2.03, 2.22, 56.42], [-3.03, 0.48, 54.81], [-1.02, 0.48, 53.18], [-2.03, 2.22, 52.63], [-1.02, 0.48, 50.92], [-2.03, 2.22, 50.36], [-3.04, 0.48, 48.73], [-1.02, 0.48, 47.1], [-2.03, 2.22, 46.54], [-1.03, 0.48, 44.82], [-2.03, 2.23, 44.31], [-3.05, 0.48, 42.63], [-1.0, 0.47, 41.1], [-2.03, 2.2, 40.4], [-4.04, 2.23, 57.02], [-5.05, 3.97, 56.42], [-0.01, 5.71, 54.81], [-4.04, 2.22, 53.18], [-5.05, 3.97, 52.63], [-4.04, 2.22, 50.92], [-5.05, 3.97, 50.36], [-0.02, 5.71, 48.73], [-4.04, 2.22, 47.1], [-5.05, 3.97, 46.54], [-4.05, 2.22, 44.82], [-5.05, 3.97, 44.31], [-0.02, 5.72, 42.63], [-4.04, 2.22, 41.08], [-5.02, 3.98, 40.41], [-4.04, -1.26, 57.02], [-5.05, 0.48, 56.42], [-0.01, 2.23, 54.81], [-4.04, -1.26, 53.18], [-5.05, 0.48, 52.63], [-4.04, -1.26, 50.92], [-5.05, 0.48, 50.36], [-0.02, 2.22, 48.73], [-4.04, -1.26, 47.1], [-5.05, 0.48, 46.54], [-4.04, -1.26, 44.82], [-5.05, 0.48, 44.31], [-0.02, 2.22, 42.62], [-4.05, -1.24, 41.11], [-5.07, 0.5, 40.41]], "relaxed_positions_A": [[-4.02, 0.01, 6.98], [-4.02, 2.33, 8.25], [-4.03, 2.32, 11.04], [-4.03, 0.0, 12.31], [-2.01, 1.16, 15.43], [-4.03, 0.0, 16.7], [-4.03, 0.0, 19.49], [-2.01, 1.16, 20.75], [-4.03, 0.0, 23.88], [-4.03, 2.32, 25.14], [-4.03, 2.32, 27.93], [-4.03, 0.0, 29.2], [-2.01, 1.16, 32.32], [-4.02, -0.0, 33.57], [-4.04, 0.0, 36.36], [-2.01, 1.15, 37.66], [-6.03, -3.48, 6.98], [-6.03, -1.16, 8.25], [0.0, 2.32, 11.04], [0.0, 0.0, 12.31], [-4.03, -2.32, 15.43], [0.0, 0.0, 16.7], [0.0, 0.0, 19.49], [-4.03, -2.32, 20.75], [0.0, 0.0, 23.88], [0.0, 2.32, 25.14], [0.0, 2.32, 27.93], [0.0, 0.0, 29.2], [-4.03, -2.32, 32.32], [-0.0, -0.0, 33.57], [-6.01, 3.47, 36.36], [-4.02, 4.64, 37.68], [-2.01, 3.49, 6.98], [-2.01, -1.16, 8.25], [-2.01, 5.81, 11.04], [-2.01, 3.49, 12.31], [0.0, 4.65, 15.43], [-2.01, 3.49, 16.7], [-2.01, 3.49, 19.49], [0.0, 4.65, 20.75], [-2.01, 3.49, 23.88], [-2.01, 5.81, 25.14], [-2.01, 5.81, 27.93], [-2.01, 3.49, 29.2], [0.0, 4.65, 32.32], [-2.01, 3.49, 33.57], [-2.02, 3.46, 36.36], [-6.04, 1.15, 37.67], [-1.02, 3.97, 57.06], [-2.03, 5.71, 56.46], [-3.03, 3.97, 54.85], [-1.02, 3.97, 53.21], [-2.03, 5.71, 52.66], [-1.02, 3.97, 50.96], [-2.03, 5.71, 50.4], [-3.04, 3.97, 48.77], [-1.03, 3.97, 47.14], [-2.03, 5.71, 46.58], [-1.02, 3.97, 44.86], [-2.03, 5.71, 44.31], [-3.04, 3.96, 42.67], [-1.04, 3.96, 41.11], [-2.03, 5.71, 40.47], [-1.02, 0.48, 57.06], [-2.03, 2.23, 56.46], [-3.03, 0.48, 54.85], [-1.02, 0.48, 53.21], [-2.03, 2.22, 52.66], [-1.02, 0.48, 50.96], [-2.03, 2.23, 50.4], [-3.04, 0.48, 48.77], [-1.03, 0.48, 47.14], [-2.03, 2.23, 46.58], [-1.03, 0.48, 44.86], [-2.03, 2.23, 44.31], [-3.04, 0.48, 42.67], [-1.01, 0.47, 41.11], [-2.03, 2.21, 40.44], [-4.04, 2.23, 57.06], [-5.05, 3.97, 56.46], [-0.01, 5.71, 54.85], [-4.04, 2.22, 53.21], [-5.05, 3.97, 52.66], [-4.04, 2.23, 50.96], [-5.05, 3.97, 50.4], [-0.02, 5.71, 48.77], [-4.05, 2.23, 47.14], [-5.05, 3.97, 46.58], [-4.05, 2.22, 44.86], [-5.05, 3.97, 44.31], [-0.02, 5.72, 42.67], [-4.04, 2.23, 41.1], [-5.03, 3.98, 40.45], [-4.04, -1.26, 57.06], [-5.05, 0.48, 56.46], [-0.01, 2.23, 54.85], [-4.04, -1.26, 53.21], [-5.05, 0.48, 52.66], [-4.04, -1.26, 50.96], [-5.05, 0.48, 50.4], [-0.02, 2.23, 48.77], [-4.05, -1.26, 47.14], [-5.05, 0.48, 46.58], [-4.05, -1.26, 44.86], [-5.05, 0.48, 44.31], [-0.02, 2.23, 42.66], [-4.05, -1.24, 41.11], [-5.07, 0.5, 40.45]], "largest_force_eV_per_A": 0.011}, "notes_on_the_results": {"warnings": ["In r²SCAN's narrower gaps the two crystals' bands overlap, so charge that passes between them may make the offsets too small."]}, "run_times": ["structure search with the learned potential PET-MAD and D3 (108 atoms): 89 s on 16 vCPUs (AMD EPYC).", "r²SCAN+rVV10 potentials and edges of a bulk crystal in our DFT code, 2 runs (5 to 8 atoms): 5 to 7 s each on 16 vCPUs (AMD EPYC).", "HSE06 band edges of a bulk crystal in our DFT code, 2 runs (5 to 8 atoms): 5 to 10 s each on 16 vCPUs (AMD EPYC).", "r²SCAN+rVV10 relaxation of a slab in our DFT code, 3 runs (48 to 108 atoms): 75 to 1,206 s each on 16 vCPUs (Intel Xeon).", "r²SCAN+rVV10 single point of a slab in our DFT code, 3 runs (48 to 108 atoms): 69 to 213 s each on 16 vCPUs (Intel Xeon)."]}